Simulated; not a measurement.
{"formula": "ZnGaCr4S8", "space_group": "F-43m", "property": "plasma frequency and Fermi velocity", "method": {"name": "r²SCAN", "program": "The DFT code and BoltzTraP2 26.3.1", "known_error": "In our tests on 28 metals, its plasma frequencies missed the measured ones by 13% in the median and were mostly too high, most of all in the magnets Fe and FeSn, at 1.7 and 2.6 times the measured."}, "notes": ["BoltzTraP2 interpolated the bands from 45 irreducible k-points. The sums over the Fermi surface are at 300 K, without spin–orbit coupling. The plasma frequency is Drude's, unscreened. All electrons are taken to have one mean free path λ, which isn't calculated. Correlations that make electrons heavier are left out.", "These are the figures of the magnetic order that is given, and can change much with that order.", "The remaining notes are on the crystal's structure and ground state.", "Without a U, r²SCAN can turn an insulating sulfide or selenide with moments into a metal, as r²SCAN did GaV₄S₈ in our tests, though most such metals had no gap in HSE06 either.", "r²SCAN can give a metal moments that are too large, or that the real one lacks, and can choose the wrong order."], "structure": {"cell": {"a": 10.022}, "sites": [["Zn", "4a", 0, 0, 0], ["Ga", "4c", 0.25, 0.25, 0.25], ["Cr", "16e", 0.6268, 0.6268, 0.6268], ["S", "16e", 0.3837, 0.3837, 0.3837], ["S", "16e", 0.866, 0.866, 0.866]], "relaxed_in": "r²SCAN", "starting_structure": "a guess, made by putting other elements into another crystal's structure, and relaxing or resizing it with learned potentials"}, "values": {"plasma_frequency_eV": 2.29, "rms_fermi_velocity_1e5_m_per_s": 3.2, "resistivity_times_mean_free_path_1e-16_ohm_m2": 31.9, "spin_polarisation_of_current_percent": 23}, "ground_state": {"method": "r²SCAN", "program": "dft", "energy_above_hull_meV_per_atom": 17, "magnetic_order": "ferromagnetic"}, "notes_on_the_results": {"notes": ["The mean plasma frequency is 1.79 eV for the majority spin and 1.42 eV for the minority spin, which add in squares. In these sums the two spins have 0.30 and 0.05 states per eV and atom, with root-mean-square velocities of 2.72 and 5.19 × 10⁵ m/s. With one relaxation time, the current's spin polarisation is 23%, in favour of the majority spin.", "The remaining notes are on the crystal's structure and ground state.", "The ground state's Fermi level lies about 1.3 eV above a gap of about 0.4 eV, with 1 electron between them for every 14 atoms."]}, "run_times": {"this_property": ["r²SCAN single point with band energies, 3 runs (14 atoms, 432 k-points, spin-polarised): from 16 s (bands at 20 k-points) to 74 s (bands at 320 k-points) on 16 vCPUs (AMD EPYC), summing to 1.8 min.", "BoltzTraP2, band interpolation and Boltzmann transport, 2 runs (14 atoms, 8 bands): 3 s (20 irreducible k-points) and 3 s (45 irreducible k-points) on 4 vCPUs (AMD EPYC).", "Together these used 29 vCPU-minutes."]}}